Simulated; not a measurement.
{"material": "amorphous Si₅₈Y₄₂ oxynitride with 9% N", "family": "silicate, aluminate and oxynitride glasses", "design": {"Al": 0, "Mg": 0, "Sr": 0, "La": 0, "Y": 42, "Sc": 0, "Ta": 0, "Ti": 0, "nitrogen": 9}, "nominal_atomic_percent": {"Si": 21.38, "Y": 15.48, "O": 57.46, "N": 5.68}, "method": "One small cell of this glass, which a learned potential quenched from the melt. r²SCAN in the DFT code relaxed the atoms without spin, in a cell whose volume the potential had set, and HSE06 was run on the result. A gap lies between a cell's highest filled and lowest empty levels at Γ, so tail and defect states count. The formation energy is from the elements' crystals and O₂ and N₂ molecules, with no correction. The quench is many orders of magnitude faster than any real melt's, and the glass has no hydrogen or pores, so a deposited film may be denser or lighter. This composition may crystallise, unmix or lose nitrogen when it is really melted.", "check_against_measurements": "None of these values has been checked against measurements.", "atoms_in_the_cell": {"N": 5, "O": 46, "Si": 17, "Y": 13}, "shows_crystalline_order": false, "formation_energy_ev_per_atom": -3.092, "r2scan_gap_ev": 3.651, "hse06_gap_ev": 4.61, "relaxation": {"converged": true, "steps": 8, "energy_change_ev": -0.138, "largest_force_left_ev_per_angstrom": 0.049}, "structure_from_the_learned_potential": {"cubic_cell_side_angstrom": 10.314, "positions_angstrom": {"N": [[5.296, 4.994, 2.766], [5.526, 5.38, 5.506], [7.062, 6.103, 8.077], [0.714, 8.73, 9.83], [3.775, 10.016, 8.632]], "O": [[2.935, 3.919, 6.035], [8.958, 6.465, 5.473], [8.725, 8.92, 4.656], [3.031, 9.54, 3.088], [6.737, 7.712, 5.89], [0.207, 2.987, 8.904], [2.161, 4.445, 9.919], [7.522, 4.454, 10.134], [0.559, 10.22, 1.693], [0.924, 8.796, 5.629], [6.197, 1.45, 6.739], [2.097, 6.236, 6.518], [0.767, 4.934, 4.632], [4.725, 9.492, 0.721], [4.579, 6.965, 7.452], [3.858, 3.229, 1.469], [9.465, 2.201, 1.923], [3.118, 5.65, 4.033], [3.471, 1.374, 6.296], [1.544, 2.037, 0.702], [1.141, 1.745, 3.451], [8.765, 4.484, 3.706], [6.908, 0.523, 1.905], [5.059, 2.085, 3.526], [6.686, 3.108, 1.89], [7.9, 2.443, 8.471], [7.474, 7.129, 3.27], [5.38, 3.529, 7.948], [5.629, 9.799, 3.75], [9.304, 0.5, 9.924], [6.913, 6.776, 0.434], [8.705, 8.672, 0.902], [5.833, 1.31, 9.502], [1.775, 6.95, 1.13], [4.776, 7.469, 3.504], [6.535, 9.152, 9.313], [9.11, 9.279, 7.306], [7.408, 1.48, 4.346], [2.38, 6.873, 9.008], [1.518, 0.365, 7.475], [4.865, 5.421, 9.904], [9.289, 3.869, 6.181], [9.974, 0.718, 5.606], [3.669, 9.041, 5.481], [2.798, 2.334, 8.7], [10.004, 6.251, 9.417]], "Si": [[6.447, 5.645, 9.623], [5.967, 6.508, 6.744], [1.644, 2.956, 9.672], [1.045, 7.06, 9.927], [5.154, 3.335, 2.374], [9.517, 5.023, 5.04], [9.757, 9.388, 5.813], [2.213, 5.187, 5.325], [7.898, 7.529, 4.772], [4.247, 8.94, 4.004], [6.308, 0.933, 3.356], [3.003, 0.962, 7.815], [0.631, 1.559, 1.936], [4.772, 5.891, 4.086], [6.289, 2.188, 8.139], [5.199, 10.03, 9.523], [9.944, 9.578, 0.457]], "Y": [[9.752, 1.133, 7.867], [6.632, 8.625, 1.666], [3.486, 5.07, 8.099], [4.96, 2.947, 5.747], [2.579, 9.15, 0.947], [8.945, 4.536, 8.325], [8.294, 8.002, 8.95], [3.356, 5.316, 1.232], [2.008, 0.34, 4.977], [7.508, 5.208, 2.067], [7.777, 1.952, 0.442], [2.654, 8.261, 7.281], [9.281, 2.328, 4.232]]}}, "structure_relaxed_by_dft": {"cubic_cell_side_angstrom": 10.314, "positions_angstrom": {"N": [[5.276, 4.962, 2.794], [5.527, 5.395, 5.532], [7.049, 6.071, 8.107], [0.725, 8.764, 9.775], [3.733, 10.044, 8.682]], "O": [[2.966, 3.94, 6.056], [9.002, 6.487, 5.478], [8.713, 8.937, 4.66], [3.083, 9.591, 3.051], [6.775, 7.719, 5.966], [0.21, 2.973, 8.946], [2.122, 4.443, 9.992], [7.53, 4.448, 10.169], [0.498, 10.197, 1.692], [0.937, 8.823, 5.598], [6.177, 1.401, 6.758], [2.059, 6.23, 6.523], [0.77, 4.875, 4.649], [4.79, 9.442, 0.692], [4.578, 6.98, 7.471], [3.82, 3.218, 1.492], [9.486, 2.243, 1.898], [3.112, 5.636, 4.038], [3.475, 1.372, 6.312], [1.568, 1.931, 0.662], [1.142, 1.73, 3.418], [8.758, 4.481, 3.735], [6.948, 0.516, 1.905], [5.048, 2.036, 3.502], [6.651, 3.109, 1.881], [7.889, 2.464, 8.456], [7.454, 7.122, 3.327], [5.375, 3.516, 7.912], [5.673, 9.765, 3.736], [9.267, 0.497, 9.925], [6.864, 6.758, 0.48], [8.7, 8.626, 0.838], [5.843, 1.319, 9.507], [1.801, 7.009, 1.105], [4.746, 7.459, 3.48], [6.533, 9.176, 9.187], [9.161, 9.28, 7.289], [7.406, 1.517, 4.327], [2.385, 6.872, 8.992], [1.497, 0.395, 7.475], [4.859, 5.382, 9.927], [9.268, 3.901, 6.213], [9.978, 0.743, 5.594], [3.674, 9.043, 5.454], [2.798, 2.388, 8.674], [10.022, 6.274, 9.412]], "Si": [[6.437, 5.628, 9.66], [5.962, 6.507, 6.771], [1.658, 2.945, 9.695], [1.059, 7.093, 9.911], [5.124, 3.306, 2.374], [9.522, 5.024, 5.057], [9.772, 9.414, 5.789], [2.216, 5.177, 5.336], [7.906, 7.539, 4.817], [4.257, 8.943, 3.981], [6.32, 0.919, 3.352], [2.976, 0.982, 7.821], [0.623, 1.528, 1.91], [4.771, 5.886, 4.11], [6.283, 2.178, 8.123], [5.209, 10.035, 9.499], [9.934, 9.562, 0.418]], "Y": [[9.739, 1.117, 7.872], [6.671, 8.615, 1.7], [3.467, 5.058, 8.106], [4.984, 2.935, 5.749], [2.611, 9.229, 0.875], [8.963, 4.554, 8.371], [8.259, 8.008, 8.889], [3.356, 5.333, 1.279], [2.036, 0.342, 4.964], [7.466, 5.207, 2.123], [7.771, 1.994, 0.428], [2.653, 8.25, 7.277], [9.295, 2.336, 4.203]]}}, "run_times": ["a learned potential's quench at 7 K/ps in LAMMPS, 4 melts to a run, 4 runs (399 to 404 atoms): 3,385 to 3,523 s each on 4 vCPUs (AMD EPYC, Intel Xeon).", "a learned potential's quench of 6 small cells in LAMMPS (79 atoms): 182 s on 4 vCPUs (Intel Xeon).", "r²SCAN relaxation, 6 runs (79 to 81 atoms): 18 to 198 s each on 16 vCPUs (AMD EPYC, Intel Xeon).", "r²SCAN single point, 6 runs (79 to 81 atoms): 7 to 10 s each on 16 vCPUs (AMD EPYC).", "HSE06 single point, 6 runs (79 to 81 atoms): 10 to 43 s each on 16 vCPUs (AMD EPYC, Intel Xeon)."]}